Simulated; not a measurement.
{"material": "Pm-3m LaMg(100) on I4₁/amd TiO₂(112)", "family": "metals on semiconductors and insulators", "design": {"substrate": "TiO2 I4_1/amd", "film": "LaMg", "fit": 1}, "method": "One abrupt interface between two stoichiometric slabs in vacuum, at 0 K, with the film strained to the substrate. Indices are on the axes of each space group's standard setting. Each crystal was relaxed beforehand in r²SCAN+rVV10 in VASP. The learned potential PET-MAD ranked its faces and endings, and with D3 chose the arrangement, and but for magnetic metals and some other magnets set the film's thinning and inner displacements and each slab's far face, which DFT holds as they are. r²SCAN+rVV10 in our DFT code (PAW, 480 eV, dipole correction) relaxed up to 6 Å on each side of the interface, and the same atoms of each slab alone, for up to three pairs of endings. The values are those of the pair with the highest work of separation less the cost of its two cuts, which is the potential's less what the bare slabs gain in DFT. Band edges are those of the unstrained bulk crystals in HSE06, plus any spin–orbit shift from r²SCAN in VASP, lined up by the atoms' potentials in each slab's middle, and followed to the interface along any field there.", "check_against_measurements": {"summary": "The barriers were compared with published measurements on 249 pairs, whatever face was measured and with a pair's two barriers related by its measured gap, and were 0.45 eV off for electrons and 0.53 for holes (root mean square), with the largest misses on wide gaps. Their differences between two substrates under one metal beat predicting none, though for electrons only narrowly without the gaps of over 5 eV, but those between two metals on one substrate didn't: they were 0.44 eV off against 0.38, though 70% of those measured at 0.2 eV or more had the right sign. The works were compared with those of 62 pairs, mostly from liquid drops on ceramics or glass and then raised by 28% (the median by which the solid metals' calculated surface energies exceed their liquids' measured surface tensions), and were 0.76 J/m² too high on average, most of all on nitrides, SiC and diamond, and their differences were worse than predicting none (1.04 against 0.54 J/m²). The dipole is unchecked. Where two metals' barriers were calculated to differ by 0.65 eV or more, the measured difference was typically a third of that, so a ranking of metals is the calculation's, and may not hold in real contacts. The 25 electron barriers that were calculated at 0.6 eV or less, with 1.5 eV or more for holes, were 0.5 eV too low on average. About a fifth of the library was added after this comparison: most of its magnets, ordered alloys and semimetals, every crystal of over 24 atoms, and those with Pr, Nd or a noble gas. Eleven electron barriers with those metals, seven of them Cr's, were then 0.77 eV off, or 0.43 without Cr on BN, which was 2.2 eV too low. Three more were stopped unfinished.", "properties": {"electron barrier": {"bar": "missed, with an error in a change of substrate of 0.63 eV, against a bar of 0.40 and 1.31 for predicting no change", "least_change_taken_as_resolved": "0.65 eV"}, "hole barrier": {"bar": "missed, with an error in a change of substrate of 0.80 eV, against a bar of 0.40 and 1.71 for predicting no change", "least_change_taken_as_resolved": "0.8 eV"}}, "failed": {"a barrier's change between two metals on one substrate": "an error of 0.44 eV, against a bar of 0.40 and 0.38 for predicting no change", "work of separation": "an error in a change of 1.04 J/m², against a bar of 0.45 and 0.54 for predicting no change"}}, "known_limit": "Against measurements of liquid metals on crystals with a gap, this method's works of separation did worse than predicting no change. They are those of ideal, clean faces, and can be many times the measured ones, above all on diamond, SiC and nitrides. Our DFT code often warns that a k-mesh, which is shifted off Γ, lacks the crystal's symmetry. For 107 bulk crystals with that warning, the HSE06 gaps were within 0.1 eV of VASP's. Its effect on the slabs is untested.", "warnings": ["Nothing tests how far the two crystals would react in time, or whether this interface could be grown. Other faces, endings or oxygen contents can give very different values."], "caution": "Some of these results are doubtful; see the notes after them.", "substrate": {"formula": "TiO2", "space_group": "I4_1/amd", "lattice_lengths_A": [3.785, 3.785, 9.516], "face": "(112)", "cells_in_the_ending": 1, "outer_planes_before_relaxing": "O₂, Ti₂ at 1.0 Å, O₂ at 1.9 Å, O₂ at 2.3 Å", "on_the_relaxed_bare_face": "each element's outermost atom lies at a depth of 0.0 Å for O and 1.0 Å for Ti", "hse06_gap_eV": 3.59, "r2scan_rvv10_gap_without_spin_orbit_coupling_eV": 2.48, "spin_orbit_coupling_included": false, "bare_ionisation_energy_eV": 8.77, "bare_electron_affinity_eV": 5.17}, "film": {"formula": "LaMg", "space_group": "Pm-3m", "lattice_lengths_A": [3.963, 3.963, 3.963], "face": "(100)", "cells_in_the_ending": 1, "outer_planes_before_relaxing": "Mg, La at 2.0 Å", "on_the_relaxed_bare_face": "each element's outermost atom lies at a depth of 0.0 Å for Mg and 2.2 Å for La", "note": "The lattice lengths are the unstrained crystal's, and the bare levels the strained film's.", "bare_work_function_eV": 3.41}, "fit": "2 cells of LaMg(100) on 1 of TiO₂(112), with [01-1] along [1-10], in 29.2 Å² and 60 atoms; the film is strained by −2.6% and −4.5% in the plane and +5.4% along its normal", "values": {"electron_barrier_eV": 0.08, "hole_barrier_eV": 3.51, "work_of_separation_J_per_m2": 2.2, "shortest_distance_across_A": 2.06, "interface_dipole_eV": -1.85}, "standard_errors": {"electron_barrier_eV": 0.2, "hole_barrier_eV": 0.2, "interface_dipole_eV": 0.2}, "definitions": {"electron_barrier_eV": "The substrate's conduction edge less the Fermi level.", "hole_barrier_eV": "The Fermi level less the substrate's valence edge.", "work_of_separation_J_per_m2": "The energy to part the interface into two relaxed slabs, with the film still strained.", "shortest_distance_across_A": "The shortest distance between an atom of the substrate and one of the film.", "interface_dipole_eV": "How far joining raises the film's levels against the substrate's, from where a common vacuum level puts them.", "standard_errors": "Rough allowances for tied endings, a field in a slab, charge in r²SCAN's bands or a semimetal's gap on the k-mesh. They aren't statistical, and leave out the method's own error."}, "search": ["the learned potential PET-MAD, with D3's dispersion, relaxed 32 placings of 2 pairs of endings, and has a work of separation of 2.31 J/m² for this one", "TiO₂ ends, before relaxing and in one cell of its face, in O₂, Ti₂ at 1.0 Å, O₂ at 1.9 Å, O₂ at 2.3 Å", "LaMg ends, before relaxing and in one cell of its face, in Mg, La at 2.0 Å"], "other_endings": ["in the same DFT with LaMg ending in La, Mg at 2.0 Å, which ranks 0.07 J/m² behind: electron barrier 0.16 eV, hole barrier 3.43 eV, dipole −2.69 eV and work of separation 2.14 J/m², with a bare work function of 2.65 eV for LaMg and La–O nearest across (its joined cell's furthest atom, of O, moved 0.62 Å; less sure, for charge in r²SCAN's own bands)"], "bonding": "shortest distance across 2.06 Å (Mg–O, the film's atom first); contacts within 1.17 times their covalent radii and 0.7 Å of both atoms' shortest: Mg–O 13.7 per nm² at 2.06–2.14 Å, La–O 13.7 per nm² at 2.51–2.74 Å", "structure": {"cell_A": [[5.353, 0.0, 0.0], [0.0, 5.459, 0.0], [0.0, 0.0, 43.2]], "symbols": "O O Ti Ti O O O O Ti Ti O O O O Ti Ti O O O O Ti Ti O O O O Ti Ti O O O O Ti Ti O O O O Ti Ti O O O O Ti Ti O O La Mg La Mg La Mg La Mg La Mg La Mg", "substrate_atoms": 48, "positions_from_the_learned_potential_A": [[4.09, 4.95, 7.25], [5.28, 2.22, 7.25], [4.23, 1.0, 8.24], [5.14, 3.73, 8.24], [0.07, 0.15, 9.23], [3.95, 2.88, 9.23], [1.33, 3.52, 9.5], [2.68, 0.79, 9.49], [1.42, 5.18, 10.52], [2.59, 2.45, 10.52], [2.69, 4.19, 11.49], [1.33, 1.46, 11.49], [3.99, 2.12, 11.87], [0.02, 4.85, 11.87], [4.01, 3.83, 12.83], [5.35, 1.1, 12.83], [5.35, 2.83, 13.81], [4.01, 0.1, 13.81], [1.34, 0.79, 14.19], [2.68, 3.52, 14.19], [1.34, 2.52, 15.17], [2.68, 5.25, 15.17], [2.68, 1.52, 16.14], [1.34, 4.25, 16.14], [4.01, 4.94, 16.53], [5.35, 2.21, 16.53], [4.01, 1.21, 17.5], [5.35, 3.94, 17.5], [5.35, 0.21, 18.47], [4.01, 2.94, 18.47], [1.34, 3.62, 18.86], [2.68, 0.9, 18.86], [1.34, 5.35, 19.83], [2.68, 2.62, 19.83], [2.6, 4.32, 20.9], [1.41, 1.59, 20.9], [4.05, 2.34, 21.18], [5.31, 5.07, 21.18], [4.0, 4.07, 22.12], [0.01, 1.34, 22.12], [0.09, 3.11, 23.09], [3.92, 0.38, 23.08], [1.08, 0.88, 23.77], [2.93, 3.61, 23.77], [1.28, 2.77, 24.46], [2.73, 0.04, 24.45], [2.27, 1.65, 25.8], [1.74, 4.38, 25.8], [3.34, 0.25, 35.95], [3.34, 2.98, 33.99], [3.34, 0.25, 31.91], [3.46, 2.98, 29.77], [3.14, 0.26, 27.68], [3.81, 2.99, 25.61], [0.66, 2.98, 35.95], [0.66, 0.25, 33.99], [0.66, 2.98, 31.91], [0.54, 0.25, 29.77], [0.86, 2.99, 27.68], [0.19, 0.25, 25.62]], "relaxed_positions_A": [[4.09, 4.95, 7.25], [5.28, 2.22, 7.25], [4.23, 1.0, 8.24], [5.14, 3.73, 8.24], [0.07, 0.15, 9.23], [3.95, 2.88, 9.23], [1.33, 3.52, 9.5], [2.68, 0.79, 9.49], [1.42, 5.18, 10.52], [2.59, 2.45, 10.52], [2.69, 4.19, 11.49], [1.33, 1.46, 11.49], [3.99, 2.12, 11.87], [0.02, 4.85, 11.87], [4.01, 3.83, 12.83], [5.35, 1.1, 12.83], [5.35, 2.83, 13.81], [4.01, 0.1, 13.81], [1.34, 0.79, 14.19], [2.68, 3.52, 14.19], [1.34, 2.52, 15.17], [2.68, 5.25, 15.17], [2.68, 1.52, 16.14], [1.34, 4.25, 16.14], [4.01, 4.94, 16.53], [5.35, 2.21, 16.53], [4.01, 1.21, 17.5], [5.35, 3.94, 17.5], [5.35, 0.21, 18.47], [4.01, 2.94, 18.47], [1.34, 3.62, 18.86], [2.68, 0.9, 18.86], [1.34, 5.35, 19.83], [2.68, 2.62, 19.83], [2.6, 4.32, 20.9], [1.42, 1.59, 20.9], [4.06, 2.35, 21.19], [5.31, 5.08, 21.19], [4.01, 4.06, 22.12], [0.0, 1.33, 22.12], [0.08, 3.1, 23.12], [3.94, 0.38, 23.12], [1.07, 0.87, 23.78], [2.94, 3.6, 23.78], [1.3, 2.73, 24.44], [2.71, -0.0, 24.44], [2.27, 1.62, 25.79], [1.75, 4.35, 25.79], [3.34, 0.26, 35.96], [3.34, 2.99, 34.0], [3.34, 0.26, 31.92], [3.45, 2.99, 29.84], [3.16, 0.26, 27.7], [3.81, 2.97, 25.64], [0.67, 2.99, 35.96], [0.67, 0.26, 34.0], [0.67, 2.99, 31.92], [0.56, 0.26, 29.84], [0.85, 2.99, 27.7], [0.2, 0.24, 25.64]], "largest_force_eV_per_A": 0.017}, "notes_on_the_results": {"warnings": ["The Fermi level has reached r²SCAN's own conduction band, whose carriers hold it back, so the barriers are less sure. The edges are read just behind the relaxed atoms."]}, "run_times": ["structure search with the learned potential PET-MAD and D3 (60 atoms): 105 s on 16 vCPUs (Intel Xeon).", "r²SCAN+rVV10 potentials and edges of a bulk crystal in our DFT code (6 atoms): 7 s on 16 vCPUs (Intel Xeon).", "HSE06 band edges of a bulk crystal in our DFT code (6 atoms): 8 s on 16 vCPUs (AMD EPYC).", "r²SCAN+rVV10 relaxation of a slab in our DFT code, 3 runs (48 to 60 atoms): 45 to 163 s each on 16 vCPUs (AMD EPYC).", "r²SCAN+rVV10 single point of a slab in our DFT code, 3 runs (48 to 60 atoms): 41 to 126 s each on 16 vCPUs (AMD EPYC).", "r²SCAN+rVV10 relaxation of a slab in our DFT code, 2 runs (12 atoms): 33 to 37 s each on 16 vCPUs (AMD EPYC).", "r²SCAN+rVV10 single point of a slab in our DFT code, 2 runs (12 atoms): 26 to 38 s each on 16 vCPUs (AMD EPYC)."]}